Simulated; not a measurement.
{"series": "added HBr, on bare amorphous Al₂O₃", "what_changes": "the coverage", "about": "These values are gathered from the members' own records, and the series may have further members that aren't given here. A pair of members is compared in the methods that have both. The methods disagree on it if two put it in opposite orders, each by more than any stated margin, and it's otherwise too close to tell if one is within that margin. Signs are counted likewise. A percentage is null where the mean size is within the margin. Agreement between methods doesn't show that they're right.", "quantities": [{"quantity": "the mean energy of HBr(g) → HBr(surface, split or whole), in eV", "methods_and_checks": ["r²SCAN+rVV10, on the lowest structures that a search on learned potentials and DFT's relaxations found. A mean or a change counts from the starting surface. RPBE, rev-vdW-DF2 and HSE06 are single points on the r²SCAN+rVV10 structures and lattice, and of those only rev-vdW-DF2 has dispersion. The cell keeps the untreated lattice, so a modified layer can be strained. Energies have no zero-point, thermal or spin–orbit terms, and none is a barrier. These values haven't been checked against measurements."], "members": [{"member": "0.9 per nm²", "note": "Back bonds broken in the cell: 1. Added atoms that lie beneath a neighbour, other than H on N, O or a halogen: 0. Still whole: 0 of the 1 HBr. New bonds among the surface's own atoms: 2 Al–O.", "r²SCAN+rVV10": -2.59, "RPBE": -2.04, "rev-vdW-DF2": -2.41, "HSE06": -2.32}, {"member": "2.7 per nm²", "note": "Back bonds broken in the cell: 1. Added atoms that lie beneath a neighbour, other than H on N, O or a halogen: 0. Still whole: 0 of the 3 HBr. New bonds among the surface's own atoms: 1 Al–O.", "r²SCAN+rVV10": -2.01, "RPBE": -1.41, "rev-vdW-DF2": -1.83, "HSE06": -1.76}, {"member": "5.4 per nm²", "note": "Back bonds broken in the cell: 12. Added atoms that lie beneath a neighbour, other than H on N, O or a halogen: 0. Atoms other than H, N, O, S and halogens that lie over 1.2 Å from the starting places that they best match: 4 Al (up to 4.9 Å; 2 lifted by over 1.5 Å, and at most 2.7). Still whole: 0 of the 6 HBr. New bonds among the surface's own atoms: 12 Al–O.", "r²SCAN+rVV10": -1.57, "RPBE": -1.01, "rev-vdW-DF2": -1.4, "HSE06": -1.35}, {"member": "7.2 per nm²", "note": "Back bonds broken in the cell: 12. Added atoms that lie beneath a neighbour, other than H on N, O or a halogen: 0. Atoms other than H, N, O, S and halogens that lie over 1.2 Å from the starting places that they best match: 4 Al (up to 4.8 Å; 2 lifted by over 1.5 Å, and at most 3.4). Still whole: 0 of the 8 HBr. New bonds among the surface's own atoms: 12 Al–O.", "r²SCAN+rVV10": -1.43, "RPBE": -0.8, "rev-vdW-DF2": -1.26, "HSE06": -1.17}, {"member": "9.9 per nm²", "note": "Back bonds broken in the cell: 14. Added atoms that lie beneath a neighbour, other than H on N, O or a halogen: 2. Atoms other than H, N, O, S and halogens that lie over 1.2 Å from the starting places that they best match: 4 Al (up to 5.9 Å; 3 lifted by over 1.5 Å, and at most 4.8). Still whole: 0 of the 11 HBr. New bonds among the surface's own atoms: 8 Al–O. Formed, and still on the surface: 1 H₂O (1 bonded to an atom of the surface).", "r²SCAN+rVV10": -1.18, "RPBE": -0.63, "rev-vdW-DF2": -1.04, "HSE06": -0.95}], "agreement": {"margin": 0.03, "all methods": {"on_each_member's_sign": {"agree": 5, "disagree": 0}, "on_each_pair's_order": {"agree": 10, "disagree": 0}}, "RPBE against r²SCAN+rVV10": {"on_each_member's_sign": {"agree": 5, "disagree": 0}, "on_each_pair's_order": {"agree": 10, "disagree": 0}, "mean_difference": 0.578, "mean_absolute_difference_as_percent_of_the_mean_size": 32.9, "mean_absolute_difference_in_changes_between_members_as_percent_of_their_mean_size": 6.2}, "rev-vdW-DF2 against r²SCAN+rVV10": {"on_each_member's_sign": {"agree": 5, "disagree": 0}, "on_each_pair's_order": {"agree": 10, "disagree": 0}, "mean_difference": 0.168, "mean_absolute_difference_as_percent_of_the_mean_size": 9.6, "mean_absolute_difference_in_changes_between_members_as_percent_of_their_mean_size": 2.6}, "HSE06 against r²SCAN+rVV10": {"on_each_member's_sign": {"agree": 5, "disagree": 0}, "on_each_pair's_order": {"agree": 10, "disagree": 0}, "mean_difference": 0.246, "mean_absolute_difference_as_percent_of_the_mean_size": 14.0, "mean_absolute_difference_in_changes_between_members_as_percent_of_their_mean_size": 3.8}}}, {"quantity": "the rise of the vacuum level over the slab's inside, in eV", "methods_and_checks": ["r²SCAN+rVV10, on the lowest structures that a search on learned potentials and DFT's relaxations found. A mean or a change counts from the starting surface. RPBE, rev-vdW-DF2 and HSE06 are single points on the r²SCAN+rVV10 structures and lattice, and of those only rev-vdW-DF2 has dispersion. The cell keeps the untreated lattice, so a modified layer can be strained. Energies have no zero-point, thermal or spin–orbit terms, and none is a barrier. These values haven't been checked against measurements. A rebuilt layer's shift of levels depends on the structure that its search ended in, which all the methods share. In 76 such layers a second search moved it by a mean 22% (0.24 eV) in r²SCAN+rVV10, and by up to 2 eV, with a change of sign. It moved 78 plain overlayers' shifts by a mean 4%, and seven of those by 0.05 to 0.5 eV."], "members": [{"member": "0.9 per nm²", "r²SCAN+rVV10": 0.31, "RPBE": 0.31, "rev-vdW-DF2": 0.27, "HSE06": 0.32}, {"member": "2.7 per nm²", "r²SCAN+rVV10": 0.04, "RPBE": 0.05, "rev-vdW-DF2": 0.0, "HSE06": 0.04}, {"member": "5.4 per nm²", "r²SCAN+rVV10": 0.75, "RPBE": 0.78, "rev-vdW-DF2": 0.67, "HSE06": 0.78}, {"member": "7.2 per nm²", "r²SCAN+rVV10": 0.88, "RPBE": 0.89, "rev-vdW-DF2": 0.77, "HSE06": 0.91}, {"member": "9.9 per nm²", "r²SCAN+rVV10": 1.92, "RPBE": 1.93, "rev-vdW-DF2": 1.77, "HSE06": 1.98}], "agreement": {"margin": 0.03, "all methods": {"on_each_member's_sign": {"agree": 4, "disagree": 0, "too_close_to_tell": 1}, "on_each_pair's_order": {"agree": 10, "disagree": 0}}, "RPBE against r²SCAN+rVV10": {"on_each_member's_sign": {"agree": 5, "disagree": 0}, "on_each_pair's_order": {"agree": 10, "disagree": 0}, "mean_difference": 0.012, "mean_absolute_difference_as_percent_of_the_mean_size": 1.5, "mean_absolute_difference_in_changes_between_members_as_percent_of_their_mean_size": 1.4}, "rev-vdW-DF2 against r²SCAN+rVV10": {"on_each_member's_sign": {"agree": 4, "disagree": 0, "too_close_to_tell": 1}, "on_each_pair's_order": {"agree": 10, "disagree": 0}, "mean_difference": -0.084, "mean_absolute_difference_as_percent_of_the_mean_size": 10.8, "mean_absolute_difference_in_changes_between_members_as_percent_of_their_mean_size": 6.7}, "HSE06 against r²SCAN+rVV10": {"on_each_member's_sign": {"agree": 5, "disagree": 0}, "on_each_pair's_order": {"agree": 10, "disagree": 0}, "mean_difference": 0.026, "mean_absolute_difference_as_percent_of_the_mean_size": 3.3, "mean_absolute_difference_in_changes_between_members_as_percent_of_their_mean_size": 3.2}}}, {"quantity": "the energy to take off AlBr₃(g), in eV", "methods_and_checks": ["r²SCAN+rVV10. Each value is one local removal from the lowest structure that a search found, with ligands from within 5 Å. What stays behind was only relaxed, so a value is an upper bound, and can jump by several eV between members with the atom that was within reach and how well its hole heals. All the methods share those structures, so their agreement doesn't make such a jump a trend in etching. None has been checked against a measurement. RPBE, rev-vdW-DF2 and HSE06 are single points on the r²SCAN+rVV10 structures and lattice, and of those only rev-vdW-DF2 has dispersion. The cell keeps the untreated lattice, so a modified layer can be strained. Energies have no zero-point, thermal or spin–orbit terms, and none is a barrier."], "members": [{"member": "2.7 per nm²", "note": "Bonds cut: 5 Al–O and 3 Al–Br. It had none of its 3 ligands, and took 3 from other atoms. With the rest in its lowest known form it would be 5.09 eV in r²SCAN+rVV10.", "r²SCAN+rVV10": 7.2, "RPBE": 5.59, "rev-vdW-DF2": 6.78, "HSE06": 6.38}, {"member": "5.4 per nm²", "note": "Bonds cut: 2 Al–O and 2 Al–Br. It had 2 of its 3 ligands, and took 1 from other atoms.", "r²SCAN+rVV10": 3.65, "RPBE": 1.7, "rev-vdW-DF2": 3.21, "HSE06": 2.73}, {"member": "7.2 per nm²", "note": "Bonds cut: 2 Al–O and 2 Al–Br. It had 2 of its 3 ligands, and took 1 from other atoms.", "r²SCAN+rVV10": 2.68, "RPBE": 0.45, "rev-vdW-DF2": 2.24, "HSE06": 1.64}, {"member": "9.9 per nm²", "note": "Bonds cut: 1 Al–Br. It had 3 of its 3 ligands already.", "r²SCAN+rVV10": 1.61, "RPBE": -0.05, "rev-vdW-DF2": 1.41, "HSE06": 0.72}], "agreement": {"margin": 0.03, "all methods": {"on_each_member's_sign": {"agree": 3, "disagree": 1}, "on_each_pair's_order": {"agree": 6, "disagree": 0}}, "RPBE against r²SCAN+rVV10": {"on_each_member's_sign": {"agree": 3, "disagree": 1}, "on_each_pair's_order": {"agree": 6, "disagree": 0}, "mean_difference": -1.86, "mean_absolute_difference_as_percent_of_the_mean_size": 49.2, "mean_absolute_difference_in_changes_between_members_as_percent_of_their_mean_size": 12.1}, "rev-vdW-DF2 against r²SCAN+rVV10": {"on_each_member's_sign": {"agree": 4, "disagree": 0}, "on_each_pair's_order": {"agree": 6, "disagree": 0}, "mean_difference": -0.375, "mean_absolute_difference_as_percent_of_the_mean_size": 9.9, "mean_absolute_difference_in_changes_between_members_as_percent_of_their_mean_size": 4.2}, "HSE06 against r²SCAN+rVV10": {"on_each_member's_sign": {"agree": 4, "disagree": 0}, "on_each_pair's_order": {"agree": 6, "disagree": 0}, "mean_difference": -0.918, "mean_absolute_difference_as_percent_of_the_mean_size": 24.2, "mean_absolute_difference_in_changes_between_members_as_percent_of_their_mean_size": 3.9}}}, {"quantity": "the energy to take off H₂O(g), in eV", "methods_and_checks": ["r²SCAN+rVV10. Each value is one local removal from the lowest structure that a search found, with ligands from within 5 Å. What stays behind was only relaxed, so a value is an upper bound, and can jump by several eV between members with the atom that was within reach and how well its hole heals. All the methods share those structures, so their agreement doesn't make such a jump a trend in etching. None has been checked against a measurement. RPBE, rev-vdW-DF2 and HSE06 are single points on the r²SCAN+rVV10 structures and lattice, and of those only rev-vdW-DF2 has dispersion. The cell keeps the untreated lattice, so a modified layer can be strained. Energies have no zero-point, thermal or spin–orbit terms, and none is a barrier."], "members": [{"member": "2.7 per nm²", "note": "Bonds cut: 3 Al–O and 2 O–H. It had none of its 2 ligands, and took 2 from other atoms.", "r²SCAN+rVV10": 2.54, "RPBE": 1.32, "rev-vdW-DF2": 2.21, "HSE06": 2.16}, {"member": "5.4 per nm²", "note": "Bonds cut: 2 Al–O and 1 O–H. It had 1 of its 2 ligands, and took 1 from other atoms. With the rest in its lowest known form it would be 2.61 eV in r²SCAN+rVV10.", "r²SCAN+rVV10": 2.98, "RPBE": 1.92, "rev-vdW-DF2": 2.65, "HSE06": 2.59}, {"member": "7.2 per nm²", "note": "Bonds cut: 2 Al–O and 1 O–H. It had 1 of its 2 ligands, and took 1 from other atoms.", "r²SCAN+rVV10": 2.2, "RPBE": 1.09, "rev-vdW-DF2": 1.92, "HSE06": 1.76}, {"member": "9.9 per nm²", "note": "Bonds cut: 1 Al–O. It had 2 of its 2 ligands already.", "r²SCAN+rVV10": 1.6, "RPBE": 0.68, "rev-vdW-DF2": 1.41, "HSE06": 1.13}], "agreement": {"margin": 0.03, "all methods": {"on_each_member's_sign": {"agree": 4, "disagree": 0}, "on_each_pair's_order": {"agree": 6, "disagree": 0}}, "RPBE against r²SCAN+rVV10": {"on_each_member's_sign": {"agree": 4, "disagree": 0}, "on_each_pair's_order": {"agree": 6, "disagree": 0}, "mean_difference": -1.08, "mean_absolute_difference_as_percent_of_the_mean_size": 46.2, "mean_absolute_difference_in_changes_between_members_as_percent_of_their_mean_size": 21.2}, "rev-vdW-DF2 against r²SCAN+rVV10": {"on_each_member's_sign": {"agree": 4, "disagree": 0}, "on_each_pair's_order": {"agree": 6, "disagree": 0}, "mean_difference": -0.283, "mean_absolute_difference_as_percent_of_the_mean_size": 12.1, "mean_absolute_difference_in_changes_between_members_as_percent_of_their_mean_size": 10.5}, "HSE06 against r²SCAN+rVV10": {"on_each_member's_sign": {"agree": 4, "disagree": 0}, "on_each_pair's_order": {"agree": 6, "disagree": 0}, "mean_difference": -0.42, "mean_absolute_difference_as_percent_of_the_mean_size": 18.0, "mean_absolute_difference_in_changes_between_members_as_percent_of_their_mean_size": 7.1}}}]}